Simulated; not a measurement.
{"reaction": "Ta(CH3)3(OH)Cl + H2O → Ta(CH3)3(OH)2 + HCl", "what": "Protolysis in the gas: the OH of H2O takes the place of Cl on Ta, and that leaves with its H.", "about": "One reaction of two uncharged molecules in the gas. The first is a precursor for atomic layer or chemical vapour deposition, a fragment of one or the product of its earlier exchanges, and the other a co-reactant, etchant, by-product or radical that it may meet. Such reactions run where doses overlap, and are only analogues of those on a surface. The reaction was listed by rule, so the same pair may react faster in another way, and its molecules may never have been made. Each is taken as a monomer, though some, such as BH3 and many of Al's, dimerise. Formulas show which atoms are joined, and no multiple bonds.", "method": {"program": "PySCF 2.15.1, in Gaussian basis sets with density fitting. Elements beyond Kr have scalar-relativistic core potentials, and lighter ones no relativity.", "search": "The learned potential OrbMol-v2 searched each molecule's shapes, conformers and spins. It sought the path from random guesses with the bonds half made, and by drawing the free molecules together, and followed each saddle down on both sides. Isomers of one complex are taken to interconvert freely.", "structures": "The lowest few forms of each molecule and the lowest path's saddles were relaxed in ωB97X-D3(BJ), in def2-TZVP with def2-SVP on C and H. So were that path's intermediates, and the reactants' complex and the deepest one where the potential binds them by over 34 kJ/mol, in one whole spin. That functional also gave the harmonic vibrations (by finite differences), the dipoles, the Mayer bond orders and the Hirshfeld charges, whose free atoms are spherical, spin-restricted Hartree–Fock ones.", "energies": "Single points on those structures in def2-TZVPD, with no counterpoise correction. ωB97M-V is the main method, and each molecule has the spin that is lowest in it. Open shells are unrestricted, and so is a singlet saddle, pair's complex or molecule with a partly filled d shell, where ωB97X-D3(BJ) finds that lower. Those states were tested for stability only in that functional, from which the others start. The d⁰ molecules of Cr, Ru and Os were tested too, unless a doubt says otherwise, but are taken as open shells only where all four functionals prefer that by 8 kJ/mol or more, since exact exchange favours it. Other singlet molecules are restricted and untested. r²SCAN has no exact exchange, and usually puts barriers too low. Spin–orbit coupling is left out, but for the levels of free O, OH and halogen atoms, which are from separate first-order PBE0 runs in our DFT code.", "CCSD(T)": "On restricted Hartree–Fock orbitals with a frozen core, in def2-TZVPP, plus MP2's change on going to def2-QZVPP. It isn't extrapolated to a complete basis. Transition metals' outer s and p shells, and the d shells of Ga to Br and In to I, are correlated in these valence bases with no counterpoise correction, which overbinds their saddles and complexes (by up to 26 kJ/mol, or 39%, in a few tests in MP2).", "thermal_terms": "Ideal gases at 1 bar, of rigid rotors with unscaled harmonic vibrations, each in one conformer. The entropy of modes under about 100 cm⁻¹ is damped by Grimme's formula. All the methods share these terms.", "rates": "Transition-state theory from the free reactants over each saddle, with Eckart's tunnelling. That is in series with their meeting, as hard spheres 5 Å across, and with the products' parting, by detailed balance with such a meeting (or for a single product, with its falling apart at kT/h). They're forward rates, in the limit of high pressure, with any complex in a steady state. An error of 10 kJ/mol changes one eightfold at 300 °C. The shared entropies' error can be tenfold too, and isn't in the spread."}, "known_errors": ["Against measurements on small molecules, ωB97M-V missed three of our five marks. Its reaction enthalpies are off by 7 kJ/mol on average (8%) in 27 cases with no transition metal, which passed, and by 20 (24%) in 14 with one, which missed. Its 16 rates of abstraction are off threefold on average, which passed. Its 12 other rates are off twentyfold, and their changes between like cases by 106%, which missed. The worst are its only two of transition metals: Ti(NMe2)4 with NH3 is ten million times too slow, for no known reason, and Fe(CO)4 with H2, which changes spin, 20,000 times too fast. Its 20 activation energies are off by 7 kJ/mol (42%), which missed. In that order CCSD(T), which lacks that Ti case, is off by 6%, 16%, elevenfold, eightfold and 21%. Four more cases have no calculated rate. Nearly all the rates are of silanes and germanes, and none is of Mo, W, Ru, Rh or Ir, nor of an exchange between centres, a silylation, an addition to an oxo or a transfer of O.", "In 47 random cases with a rate, most of them small, a separate search from other random starts gave one over ten times higher in 1 (2%), by 300,000 times, and over ten times lower in 2.", "DFT refines only the potential's lowest saddle for a stage, unless that fails. "], "molecules": {"Ta(CH3)3(OH)Cl": {"search": "This form is from a further search, which made its ligands change places. It's 26 kJ/mol under the first search's in ωB97M-V.", "spin": "singlet", "reacting_bonds": ["Ta–Cl 2.36 Å, order 1.05"], "charges_e": ["Ta +0.72"], "dipole_D": 3.86, "symmetry_number": 3}, "H2O": {"spin": "singlet", "reacting_bonds": ["H–O 0.96 Å, order 1.00"], "dipole_D": 2.05, "symmetry_number": 2}, "Ta(CH3)3(OH)2": {"spin": "singlet", "reacting_bonds": ["Ta–O 1.90 Å, order 1.15"], "charges_e": ["Ta +0.75"], "dipole_D": 1.07, "symmetry_number": 2}, "HCl": {"spin": "singlet", "reacting_bonds": ["H–Cl 1.28 Å, order 0.99"], "dipole_D": 1.26, "symmetry_number": 1}}, "reaction_enthalpy_at_298_K_kJ_mol": {"ωB97M-V": 17.6, "PW6B95-D3(BJ)": 20.5, "PBE0-D3(BJ)": 23.3, "r²SCAN-D4": 17.0, "CCSD(T)": 18.4, "range": "6.3 kJ/mol, 33% of their mean size", "signs": "agree"}, "of_which_zero_point_kJ_mol": -8.8, "reaction_entropy_at_298_K_J_mol_K": 6.8, "ωB97M-V_reaction_free_energy_at_1_bar_kJ_mol": {"100 °C": 15.2, "200 °C": 14.6, "300 °C": 13.8, "400 °C": 12.9}, "paths": [{"whole_spin": "singlet", "tries": 160, "path": "The lowest found. A lower one may exist.", "stages": [{"saddle_between": "the reactants' complex and the products' complex, by descents in DFT", "imaginary_mode_cm-1": "650i", "enthalpy_over_the_free_reactants_at_298_K_kJ_mol": {"ωB97M-V": 28.4, "PW6B95-D3(BJ)": 31.3, "PBE0-D3(BJ)": 26.8, "r²SCAN-D4": 17.5, "CCSD(T)": 32.8, "range": "15.3 kJ/mol, 56% of their mean size", "signs": "agree"}, "of_which_zero_point_kJ_mol": -4.8, "entropy_at_298_K_J_mol_K": -150.1, "parting": ["Ta–Cl 3.03 Å, order 0.32", "H–O 1.23 Å, order 0.38"], "forming": ["Ta–O 2.06 Å, order 0.72", "H–Cl 1.52 Å, order 0.57"], "charge_on_the_first_reactants_atoms_e": -0.06, "structure_Å": "Ta 0.00 0.00 0.00; C 2.13 -0.17 -0.37; H 2.29 -0.33 -1.45; H 2.62 -0.98 0.18; H 2.62 0.78 -0.10; C -1.21 -1.15 -1.35; H -1.47 -0.62 -2.28; H -0.62 -2.05 -1.60; H -2.15 -1.48 -0.88; C -0.50 1.28 1.66; H 0.32 1.16 2.39; H -1.44 0.96 2.14; H -0.60 2.33 1.38; Cl -2.35 1.72 -0.84; O 0.11 -1.46 1.15; H 0.44 -2.20 1.65; O 0.26 1.56 -1.32; H 0.96 1.95 -1.85; H -0.92 1.90 -1.33"}], "lowest_complexes_found": [{"what": "the reactants' complex", "enthalpy_over_the_free_reactants_at_298_K_kJ_mol": {"ωB97M-V": -26.8, "PW6B95-D3(BJ)": -20.7, "PBE0-D3(BJ)": -18.2, "r²SCAN-D4": -22.8, "range": "8.6 kJ/mol, 39% of their mean size", "signs": "agree"}, "entropy_at_298_K_J_mol_K": -139.7, "parting": ["Ta–Cl 2.39 Å, order 1.03", "H–O 0.97 Å, order 0.96"], "forming": ["Ta–O 2.50 Å, order 0.24", "H–Cl 3.13 Å, order 0.00"], "charge_on_the_first_reactants_atoms_e": -0.17}]}], "rates": {"°C": [100, 200, 300, 400], "log10_rate_constant_cm3_per_molecule_and_s": {"ωB97M-V": [-18.1, -17.1, -16.4, -15.8], "PW6B95-D3(BJ)": [-18.5, -17.4, -16.6, -16.0], "PBE0-D3(BJ)": [-17.9, -16.9, -16.2, -15.7], "r²SCAN-D4": [-16.6, -15.9, -15.4, -15.0], "CCSD(T)": [-18.7, -17.6, -16.8, -16.2], "range": [2.1, 1.7, 1.4, 1.2]}, "ωB97M-V_log10_chance_per_collision": [-8.8, -7.8, -7.2, -6.7], "ωB97M-V_limited_at_300_°C_by": "a saddle", "ωB97M-V_tunnelling_factor_at_the_highest_saddle": [1.3, 1.2, 1.1, 1.1]}, "run_times": ["search over shapes, conformers and spins, with the learned potential OrbMol-v2, 4 runs (2 to 17 atoms): 10 to 67 s each on 4 vCPUs (AMD EPYC, Intel Xeon).", "ωB97X-D3(BJ) relaxations and vibrations, and single points in four functionals, in PySCF, 3 runs (16 to 17 atoms): 569 to 1,131 s each on 8 vCPUs (AMD EPYC).", "search for forms with the ligands in other places, with the learned potential OrbMol-v2 (16 atoms): 29 s on 4 vCPUs (AMD EPYC).", "ωB97X-D3(BJ) relaxations and vibrations, and single points in four functionals, in PySCF, 2 runs (2 to 3 atoms): 8 to 18 s each on 4 vCPUs (AMD EPYC).", "search for a reaction's path, with the learned potential OrbMol-v2, 2 runs (19 atoms): 810 to 888 s each on 16 vCPUs (AMD EPYC).", "ωB97X-D3(BJ) saddle search and vibrations, and single points in four functionals, in PySCF (19 atoms): 3,496 s on 8 vCPUs (Intel Xeon).", "ωB97X-D3(BJ) relaxation of a complex, its vibrations, and single points in four functionals, in PySCF (19 atoms): 2,175 s on 8 vCPUs (AMD EPYC).", "CCSD(T) in a triple-zeta basis, and MP2 in that and a quadruple-zeta one, in PySCF (19 atoms): 6,447 s on 32 vCPUs (Intel Xeon).", "CCSD(T) in a triple-zeta basis, and MP2 in that and a quadruple-zeta one, in PySCF, 2 runs (16 to 17 atoms): 2,154 to 2,175 s each on 16 vCPUs (AMD EPYC, Intel Xeon).", "CCSD(T) in a triple-zeta basis, and MP2 in that and a quadruple-zeta one, in PySCF, 2 runs (2 to 3 atoms): 4 to 5 s each on 4 vCPUs (AMD EPYC)."]}